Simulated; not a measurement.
{"material": "R3m BaTiO₃(11-20) on P31c Si₃N₄(10-10)", "family": "junctions of semiconductors and insulators", "design": {"substrate": "Si3N4 P31c", "film": "BaTiO3 R3m", "fit": 1}, "method": "One abrupt interface between two stoichiometric slabs in vacuum, at 0 K, with the film strained to the substrate. Indices are on the axes of each space group's standard setting. Each crystal was relaxed beforehand in r²SCAN+rVV10 in VASP. The learned potential PET-MAD ranked its faces and endings, and with D3 chose the arrangement, and but for magnetic metals and some other magnets set the film's thinning and inner displacements and each slab's far face, which DFT holds as they are. r²SCAN+rVV10 in our DFT code (PAW, 480 eV, dipole correction) relaxed up to 6 Å on each side of the interface, and the same atoms of each slab alone, for up to three pairs of endings. The values are those of the pair with the highest work of separation less the cost of its two cuts, which is the potential's less what the bare slabs gain in DFT. Band edges are those of the unstrained bulk crystals in HSE06, plus any spin–orbit shift from r²SCAN in VASP, lined up by the atoms' potentials in each slab's middle, and followed to the interface along any field there.", "check_against_measurements": {"summary": "The valence offsets were compared with published measurements on 103 pairs, whatever face was measured, and the conduction offsets on 40, many of them derived from measured gaps. They were 0.91 and 0.93 eV off (root mean square). Half of the valence offsets were within 0.38 eV, but 19 missed by over 1 eV, and the worst by 3.9 eV. Sorted afterwards, those with a face that is said to be made neutral by a partly filled plane, or with a warning of a field, did no better than predicting no change, and those with a gap of over 6 eV were about 1.2 eV off. The work and the dipole are unchecked. About a fifth of the library was added after this comparison: most of its magnets, ordered alloys and semimetals, every crystal of over 24 atoms, and those with Pr, Nd or a noble gas.", "properties": {"valence offset": {"bar": "missed, with a mean error in a change of 0.92 eV, against a bar of 0.35 and 1.76 for predicting no change", "least_change_taken_as_resolved": "0.95 eV"}, "conduction offset": {"bar": "missed, with a mean error in a change of 0.70 eV, against a bar of 0.35 and 1.42 for predicting no change", "least_change_taken_as_resolved": "0.95 eV"}}}, "warnings": ["Only those faces of Si₃N₄ that have small cells were tried, so it may have one of lower energy.", "Nothing tests how far the two crystals would react in time, or whether this interface could be grown. Other faces, endings or oxygen contents can give very different values."], "caution": "Some of these results are doubtful; see the notes after them.", "substrate": {"formula": "Si3N4", "space_group": "P31c", "lattice_lengths_A": [7.744, 7.744, 5.614], "face": "(10-10)", "cells_in_the_ending": 1, "outer_planes_before_relaxing": "N₂, Si₂N at 0.5 Å, Si at 1.1 Å, Si at 1.7 Å (the cut goes through a plane of N₄, and leaves it partly filled, with N₂)", "on_the_relaxed_bare_face": "each element's outermost atom lies at a depth of 0.0 Å for N and 0.7 Å for Si", "hse06_gap_eV": 6.14, "r2scan_rvv10_gap_without_spin_orbit_coupling_eV": 5.31, "spin_orbit_coupling_included": false, "bare_ionisation_energy_eV": 8.44, "bare_electron_affinity_eV": 2.3}, "film": {"formula": "BaTiO3", "space_group": "R3m", "lattice_lengths_A": [5.654, 5.654, 6.944], "face": "(11-20)", "cells_in_the_ending": 1, "outer_planes_before_relaxing": "O, BaTiO at 1.4 Å, O₂ at 2.8 Å (the cut goes through a plane of O₂, and leaves it partly filled, with O)", "on_the_relaxed_bare_face": "each element's outermost atom lies at a depth of 0.0 Å for O, 1.1 Å for Ba and 1.2 Å for Ti", "note": "The lattice lengths are the unstrained crystal's, and the bare levels the strained film's.", "hse06_gap_eV": 3.67, "r2scan_rvv10_gap_without_spin_orbit_coupling_eV": 2.6, "spin_orbit_coupling_included": true, "bare_ionisation_energy_eV": 7.23, "bare_electron_affinity_eV": 3.56}, "fit": "2 cells of BaTiO₃(11-20) on 1 of Si₃N₄(10-10), with [1-102] along [0001], in 43.5 Å² and 154 atoms; the film is strained by −0.9% and −3.2% in the plane and +1.5% along its normal", "values": {"valence_offset_eV": -2.0, "conduction_offset_eV": -4.48, "work_of_separation_J_per_m2": 2.75, "shortest_distance_across_A": 1.67, "interface_dipole_eV": -3.21, "alignment": "staggered (type II), with the lower conduction edge in BaTiO₃ and the higher valence edge in Si₃N₄"}, "standard_errors": {}, "definitions": {"valence_offset_eV": "The film's valence edge less the substrate's.", "conduction_offset_eV": "The film's conduction edge less the substrate's.", "work_of_separation_J_per_m2": "The energy to part the interface into two relaxed slabs, with the film still strained.", "shortest_distance_across_A": "The shortest distance between an atom of the substrate and one of the film.", "interface_dipole_eV": "How far joining raises the film's levels against the substrate's, from where a common vacuum level puts them."}, "search": ["the learned potential PET-MAD, with D3's dispersion, relaxed 64 placings of 2 pairs of endings, and has a work of separation of 2.83 J/m² for this one", "Si₃N₄ ends, before relaxing and in one cell of its face, in N₂, Si₂N at 0.5 Å, Si at 1.1 Å, Si at 1.7 Å (the cut goes through a plane of N₄, and leaves it partly filled, with N₂)", "BaTiO₃ ends, before relaxing and in one cell of its face, in O, BaTiO at 1.4 Å, O₂ at 2.8 Å (the cut goes through a plane of O₂, and leaves it partly filled, with O)"], "other_endings": ["in the same DFT with Si₃N₄ ending in Si, SiN at 0.7 Å, N₄ at 1.2 Å, Si at 1.7 Å (the cut goes through a plane of Si₂, and leaves it partly filled, with Si), which ranks 0.29 J/m² behind: valence offset −1.16 eV, conduction offset −3.64 eV, dipole −1.98 eV and work of separation 2.19 J/m², with a bare ionisation energy of 8.05 eV for Si₃N₄ and O–Si nearest across (its joined cell's furthest atom, of Ba, moved 1.49 Å; less sure, for a field in a slab, states deep in a bare slab's gap, a rearranged joined cell and a rearranged bare slab)"], "bonding": "shortest distance across 1.67 Å (O–Si, the film's atom first); contacts within 1.17 times their covalent radii and 0.7 Å of both atoms' shortest: O–Si 6.9 per nm² at 1.67–1.74 Å, Ti–N 4.6 per nm² at 1.94–2.10 Å, Ba–N 2.3 per nm² at 2.43 Å, Ba–Si 2.3 per nm² at 3.42 Å", "structure": {"cell_A": [[5.614, 0.0, 0.0], [0.0, 7.744, 0.0], [0.0, 0.0, 53.76]], "symbols": "N N N Si Si Si Si N N N N N Si Si Si Si N N N N N Si Si Si Si N N N N N N Si Si Si Si N N N N N Si Si Si Si N N N N N Si Si Si Si N N N N N N Si Si Si Si N N N N N Si Si Si Si N N N N N Si Si Si Si N N N O Ba Ti O O O Ba Ti O O O Ba Ti O O O Ba Ti O O O Ba Ti O O O Ba Ti O O O Ba Ti O O O Ba Ti O O O Ba Ti O O O Ba Ti O O O Ba Ti O O O Ba Ti O O O Ba Ti O O O Ba Ti O O", "substrate_atoms": 84, "positions_from_the_learned_potential_A": [[2.78, 3.97, 7.2], [0.84, 6.24, 6.62], [1.52, 1.29, 6.81], [0.68, 0.01, 7.31], [1.84, 5.33, 7.51], [1.75, 2.57, 7.81], [4.16, 3.57, 8.47], [0.14, 2.8, 8.71], [3.02, 2.41, 9.01], [5.45, 0.0, 8.86], [1.54, 5.55, 9.18], [4.27, 5.07, 9.38], [5.6, 6.18, 9.63], [5.58, 1.43, 9.9], [2.8, 5.23, 10.3], [2.79, 2.24, 10.66], [1.44, 1.18, 10.87], [4.35, 1.65, 11.16], [2.49, 3.85, 11.27], [0.18, 6.54, 11.32], [2.99, 6.52, 11.42], [1.59, 7.45, 11.78], [4.45, 6.43, 12.36], [4.45, 1.63, 12.91], [2.81, 4.09, 12.93], [4.34, 4.9, 13.18], [3.02, 2.45, 13.46], [1.64, 7.74, 13.48], [4.45, 7.74, 13.48], [0.22, 2.45, 13.5], [1.53, 4.9, 13.79], [5.61, 4.09, 14.03], [1.64, 1.63, 14.06], [1.64, 6.43, 14.6], [4.45, 7.43, 15.18], [0.22, 6.5, 15.6], [3.02, 6.54, 15.62], [5.3, 3.87, 15.72], [1.53, 1.69, 15.79], [4.34, 1.16, 16.1], [5.61, 2.3, 16.37], [5.61, 5.22, 16.75], [2.81, 1.35, 16.92], [2.81, 6.17, 17.3], [1.53, 5.03, 17.57], [4.34, 5.56, 17.88], [2.49, 7.74, 17.95], [0.22, 2.66, 18.06], [3.02, 2.63, 18.08], [1.64, 3.56, 18.49], [4.45, 2.56, 19.07], [4.45, 5.5, 19.61], [2.81, 0.22, 19.64], [4.34, 1.03, 19.89], [3.02, 6.32, 20.17], [1.64, 3.87, 20.19], [4.45, 3.87, 20.19], [0.22, 6.32, 20.21], [1.53, 1.03, 20.5], [5.61, 0.22, 20.74], [1.64, 5.5, 20.77], [1.68, 2.55, 21.32], [4.45, 3.54, 21.9], [0.25, 2.64, 22.29], [3.06, 2.61, 22.33], [5.27, 0.01, 22.42], [1.51, 5.61, 22.48], [4.32, 5.05, 22.78], [5.59, 6.19, 23.08], [0.05, 1.35, 23.43], [2.78, 5.27, 23.57], [2.84, 2.28, 24.09], [1.55, 1.1, 24.25], [4.46, 1.75, 24.57], [2.42, 3.9, 24.51], [0.15, 6.49, 24.79], [2.96, 6.5, 24.79], [1.57, 7.41, 25.23], [4.36, 6.36, 25.81], [4.34, 1.6, 26.29], [2.78, 3.96, 26.16], [4.16, 4.87, 26.69], [2.87, 2.33, 26.45], [4.34, 7.72, 26.87], [1.13, 0.28, 47.14], [2.53, 2.21, 46.07], [5.54, 0.28, 45.88], [5.14, 2.22, 45.99], [1.06, 0.28, 44.47], [3.8, 0.28, 44.53], [5.33, 2.21, 43.04], [2.62, 0.26, 43.09], [2.45, 2.22, 43.08], [3.85, 0.28, 41.66], [1.05, 0.28, 41.61], [2.53, 2.2, 40.2], [5.4, 0.24, 40.2], [5.28, 2.22, 40.2], [1.05, 0.28, 38.79], [3.85, 0.28, 38.75], [5.34, 2.2, 37.33], [2.59, 0.24, 37.33], [2.47, 2.22, 37.33], [3.85, 0.28, 35.92], [1.05, 0.28, 35.88], [2.53, 2.2, 34.46], [5.4, 0.24, 34.46], [5.28, 2.22, 34.46], [1.02, 0.26, 33.01], [3.85, 0.25, 33.01], [5.35, 2.2, 31.51], [2.62, 0.27, 31.65], [2.41, 2.22, 31.67], [3.82, 0.3, 30.27], [1.02, 0.44, 29.84], [2.64, 2.18, 28.91], [0.16, 0.07, 28.19], [5.36, 2.22, 27.55], [1.46, 7.62, 26.89], [1.13, 4.15, 47.14], [2.53, 6.09, 46.07], [5.54, 4.15, 45.88], [5.14, 6.09, 45.99], [1.06, 4.15, 44.47], [3.8, 4.15, 44.53], [5.33, 6.08, 43.04], [2.62, 4.14, 43.09], [2.45, 6.09, 43.08], [3.85, 4.16, 41.66], [1.05, 4.16, 41.61], [2.53, 6.07, 40.2], [5.4, 4.11, 40.2], [5.28, 6.09, 40.2], [1.05, 4.16, 38.79], [3.85, 4.16, 38.75], [5.34, 6.07, 37.33], [2.59, 4.11, 37.33], [2.47, 6.09, 37.33], [3.85, 4.16, 35.92], [1.05, 4.16, 35.88], [2.53, 6.07, 34.46], [5.4, 4.11, 34.46], [5.28, 6.09, 34.46], [1.02, 4.16, 33.01], [3.87, 4.17, 33.0], [5.36, 6.07, 31.44], [2.63, 4.14, 31.69], [2.37, 6.08, 31.54], [3.72, 4.12, 30.23], [0.83, 3.9, 29.69], [2.76, 6.11, 28.81], [0.04, 4.22, 28.05], [5.5, 6.08, 28.66], [1.5, 4.52, 27.06]], "relaxed_positions_A": [[2.78, 3.97, 7.2], [0.84, 6.24, 6.62], [1.52, 1.29, 6.81], [0.68, 0.01, 7.31], [1.84, 5.33, 7.51], [1.75, 2.57, 7.81], [4.16, 3.57, 8.47], [0.14, 2.8, 8.71], [3.02, 2.41, 9.01], [5.45, 0.0, 8.86], [1.54, 5.55, 9.18], [4.27, 5.07, 9.38], [5.6, 6.18, 9.63], [5.58, 1.43, 9.9], [2.8, 5.23, 10.3], [2.79, 2.24, 10.66], [1.44, 1.18, 10.87], [4.35, 1.65, 11.16], [2.49, 3.85, 11.27], [0.18, 6.54, 11.32], [2.99, 6.52, 11.42], [1.59, 7.45, 11.78], [4.45, 6.43, 12.36], [4.45, 1.63, 12.91], [2.81, 4.09, 12.93], [4.34, 4.9, 13.18], [3.02, 2.45, 13.46], [1.64, 7.74, 13.48], [4.45, 7.74, 13.48], [0.22, 2.45, 13.5], [1.53, 4.9, 13.79], [5.61, 4.09, 14.03], [1.64, 1.63, 14.06], [1.64, 6.43, 14.6], [4.45, 7.43, 15.18], [0.22, 6.5, 15.6], [3.02, 6.54, 15.62], [5.3, 3.87, 15.72], [1.53, 1.69, 15.79], [4.34, 1.16, 16.1], [5.61, 2.3, 16.37], [5.61, 5.22, 16.75], [2.81, 1.35, 16.92], [2.81, 6.17, 17.3], [1.53, 5.03, 17.57], [4.34, 5.56, 17.88], [2.49, 7.74, 17.95], [0.22, 2.66, 18.06], [3.02, 2.63, 18.08], [1.64, 3.56, 18.49], [4.45, 2.56, 19.07], [4.45, 5.5, 19.61], [2.81, 0.22, 19.64], [4.34, 1.03, 19.89], [3.02, 6.32, 20.17], [1.64, 3.87, 20.19], [4.45, 3.87, 20.19], [0.22, 6.32, 20.21], [1.53, 1.03, 20.5], [5.61, 0.22, 20.74], [1.64, 5.5, 20.77], [1.67, 2.55, 21.32], [4.46, 3.55, 21.89], [0.25, 2.64, 22.3], [3.06, 2.61, 22.33], [5.29, 0.01, 22.43], [1.51, 5.6, 22.49], [4.33, 5.04, 22.79], [5.59, 6.18, 23.09], [0.05, 1.36, 23.44], [2.79, 5.26, 23.59], [2.84, 2.27, 24.06], [1.56, 1.11, 24.28], [4.45, 1.74, 24.59], [2.45, 3.89, 24.54], [0.16, 6.49, 24.81], [2.97, 6.49, 24.81], [1.58, 7.41, 25.24], [4.37, 6.36, 25.83], [4.34, 1.61, 26.32], [2.79, 3.95, 26.19], [4.16, 4.87, 26.73], [2.88, 2.34, 26.54], [4.35, 7.73, 26.9], [1.08, 0.29, 47.16], [2.47, 2.22, 46.09], [5.49, 0.29, 45.9], [5.08, 2.23, 46.02], [1.0, 0.29, 44.49], [3.75, 0.29, 44.55], [5.28, 2.22, 43.06], [2.56, 0.27, 43.12], [2.4, 2.23, 43.11], [3.8, 0.29, 41.69], [0.99, 0.29, 41.64], [2.48, 2.21, 40.22], [5.35, 0.25, 40.22], [5.22, 2.23, 40.23], [0.99, 0.29, 38.82], [3.8, 0.29, 38.77], [5.29, 2.21, 37.35], [2.54, 0.25, 37.35], [2.42, 2.23, 37.36], [3.8, 0.29, 35.95], [0.99, 0.29, 35.9], [2.48, 2.21, 34.48], [5.35, 0.25, 34.48], [5.22, 2.23, 34.49], [0.96, 0.27, 33.06], [3.79, 0.26, 33.06], [5.31, 2.21, 31.53], [2.57, 0.28, 31.67], [2.37, 2.23, 31.72], [3.79, 0.31, 30.32], [1.01, 0.43, 29.9], [2.6, 2.19, 28.95], [0.17, 0.08, 28.2], [5.37, 2.22, 27.58], [1.48, 7.61, 26.91], [1.08, 4.16, 47.16], [2.47, 6.09, 46.09], [5.49, 4.16, 45.9], [5.08, 6.1, 46.02], [1.0, 4.16, 44.49], [3.75, 4.16, 44.55], [5.28, 6.09, 43.06], [2.56, 4.14, 43.12], [2.4, 6.1, 43.11], [3.8, 4.16, 41.69], [0.99, 4.17, 41.64], [2.48, 6.08, 40.22], [5.35, 4.12, 40.22], [5.22, 6.1, 40.23], [0.99, 4.16, 38.82], [3.8, 4.17, 38.77], [5.29, 6.08, 37.35], [2.54, 4.12, 37.35], [2.42, 6.1, 37.36], [3.8, 4.16, 35.95], [0.99, 4.17, 35.9], [2.48, 6.08, 34.48], [5.35, 4.12, 34.48], [5.22, 6.1, 34.49], [0.97, 4.17, 33.05], [3.83, 4.18, 33.05], [5.33, 6.08, 31.44], [2.59, 4.15, 31.72], [2.33, 6.08, 31.58], [3.68, 4.13, 30.28], [0.78, 3.9, 29.72], [2.76, 6.12, 28.83], [0.03, 4.23, 28.06], [5.52, 6.09, 28.68], [1.51, 4.54, 27.1]], "largest_force_eV_per_A": 0.037}, "notes_on_the_results": {"warnings": ["Si₃N₄'s bare levels, and so the dipole, are those of its partly filled plane, and may be far from a real surface's. So may the line-up, where the crystals hardly bond.", "The slab of BaTiO₃ carries a field, by which its levels are put 0.27 eV lower at the interface than in its middle. The values are less sure for that.", "BaTiO₃'s bare levels, and so the dipole, are those of its partly filled plane, and may be far from a real surface's. So may the line-up, where the crystals hardly bond.", "Alone, the slab of Si₃N₄ has rearranged, moving an atom of N by 1.2 Å. Its bare levels are that slab's, and the work is measured against it."]}, "run_times": ["structure search with the learned potential PET-MAD and D3 (154 atoms): 729 s on 16 vCPUs (AMD EPYC).", "r²SCAN+rVV10 potentials and edges of a bulk crystal in our DFT code, 2 runs (5 to 28 atoms): 8 s each on 16 vCPUs (AMD EPYC, Intel Xeon).", "HSE06 band edges of a bulk crystal in our DFT code, 2 runs (5 to 28 atoms): 6 to 12 s each on 16 vCPUs (AMD EPYC).", "r²SCAN+rVV10 relaxation of a slab in our DFT code, 5 runs (70 to 154 atoms): 67 to 530 s each on 16 vCPUs (AMD EPYC).", "r²SCAN+rVV10 single point of a slab in our DFT code, 5 runs (70 to 154 atoms): 40 to 209 s each on 16 vCPUs (AMD EPYC, Intel Xeon)."]}